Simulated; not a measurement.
{"material": "I4₁md NbAs(103) on R-3m KErS₂(10-14)", "family": "metals on semiconductors and insulators", "design": {"substrate": "KErS2", "film": "NbAs", "fit": 1}, "method": "One abrupt interface between two stoichiometric slabs in vacuum, at 0 K, with the film strained to the substrate. Indices are on the axes of each space group's standard setting. Each crystal was relaxed beforehand in r²SCAN+rVV10 in VASP. The learned potential PET-MAD ranked its faces and endings, and with D3 chose the arrangement, and but for magnetic metals and some other magnets set the film's thinning and inner displacements and each slab's far face, which DFT holds as they are. r²SCAN+rVV10 in our DFT code (PAW, 480 eV, dipole correction) relaxed up to 6 Å on each side of the interface, and the same atoms of each slab alone, for up to three pairs of endings. The values are those of the pair with the highest work of separation less the cost of its two cuts, which is the potential's less what the bare slabs gain in DFT. Band edges are those of the unstrained bulk crystals in HSE06, plus any spin–orbit shift from r²SCAN in VASP, lined up by the atoms' potentials in each slab's middle, and followed to the interface along any field there.", "check_against_measurements": {"summary": "The barriers were compared with published measurements on 249 pairs, whatever face was measured and with a pair's two barriers related by its measured gap, and were 0.45 eV off for electrons and 0.53 for holes (root mean square), with the largest misses on wide gaps. Their differences between two substrates under one metal beat predicting none, though for electrons only narrowly without the gaps of over 5 eV, but those between two metals on one substrate didn't: they were 0.44 eV off against 0.38, though 70% of those measured at 0.2 eV or more had the right sign. The works were compared with those of 62 pairs, mostly from liquid drops on ceramics or glass and then raised by 28% (the median by which the solid metals' calculated surface energies exceed their liquids' measured surface tensions), and were 0.76 J/m² too high on average, most of all on nitrides, SiC and diamond, and their differences were worse than predicting none (1.04 against 0.54 J/m²). The dipole is unchecked. Where two metals' barriers were calculated to differ by 0.65 eV or more, the measured difference was typically a third of that, so a ranking of metals is the calculation's, and may not hold in real contacts. The 25 electron barriers that were calculated at 0.6 eV or less, with 1.5 eV or more for holes, were 0.5 eV too low on average. About a fifth of the library was added after this comparison: most of its magnets, ordered alloys and semimetals, every crystal of over 24 atoms, and those with Pr, Nd or a noble gas. Eleven electron barriers with those metals, seven of them Cr's, were then 0.77 eV off, or 0.43 without Cr on BN, which was 2.2 eV too low. Three more were stopped unfinished.", "properties": {"electron barrier": {"bar": "missed, with an error in a change of substrate of 0.63 eV, against a bar of 0.40 and 1.31 for predicting no change", "least_change_taken_as_resolved": "0.65 eV"}, "hole barrier": {"bar": "missed, with an error in a change of substrate of 0.80 eV, against a bar of 0.40 and 1.71 for predicting no change", "least_change_taken_as_resolved": "0.8 eV"}}, "failed": {"a barrier's change between two metals on one substrate": "an error of 0.44 eV, against a bar of 0.40 and 0.38 for predicting no change", "work of separation": "an error in a change of 1.04 J/m², against a bar of 0.45 and 0.54 for predicting no change"}}, "known_limit": "Against measurements of liquid metals on crystals with a gap, this method's works of separation did worse than predicting no change. They are those of ideal, clean faces, and can be many times the measured ones, above all on diamond, SiC and nitrides. Where our DFT code holds a lanthanide's 4f shell in the core, it uses pslibrary's PAW files with an added f projector. That projector was set by agreement with VASP, so a repeat in VASP isn't wholly independent.", "warnings": ["The 4f electrons of Er are held in the core, as for a trivalent atom, by pslibrary's PAW files with an added f projector that was set by agreement with VASP.", "Nothing tests how far the two crystals would react in time, or whether this interface could be grown. Other faces, endings or oxygen contents can give very different values."], "substrate": {"formula": "KErS2", "space_group": "R-3m", "lattice_lengths_A": [3.98, 3.98, 21.797], "face": "(10-14)", "cells_in_the_ending": 1, "outer_planes_before_relaxing": "KErS, S at 0.4 Å, KErS at 3.0 Å", "on_the_relaxed_bare_face": "each element's outermost atom lies at a depth of 0.0 Å for K, 0.0 Å for S and 0.4 Å for Er", "hse06_gap_eV": 3.2, "r2scan_rvv10_gap_without_spin_orbit_coupling_eV": 2.67, "spin_orbit_coupling_included": true, "bare_ionisation_energy_eV": 5.35, "bare_electron_affinity_eV": 2.15}, "film": {"formula": "NbAs", "space_group": "I4_1md", "lattice_lengths_A": [3.454, 3.454, 11.718], "face": "(103)", "cells_in_the_ending": 1, "outer_planes_before_relaxing": "As, NbAs at 0.7 Å, Nb at 1.3 Å, As at 2.6 Å", "on_the_relaxed_bare_face": "each element's outermost atom lies at a depth of 0.0 Å for As and 0.8 Å for Nb", "note": "The lattice lengths are the unstrained crystal's, and the bare levels the strained film's.", "bare_work_function_eV": 4.89}, "fit": "5 cells of NbAs(103) on 4 of KErS₂(10-14), with [35-1] along [4-40-1], in 136.8 Å² and 212 atoms; the film is strained by +1.8% and −0.4% in the plane and −0.1% along its normal", "values": {"electron_barrier_eV": 1.39, "hole_barrier_eV": 1.81, "work_of_separation_J_per_m2": 0.65, "shortest_distance_across_A": 2.61, "interface_dipole_eV": 1.35}, "standard_errors": {}, "definitions": {"electron_barrier_eV": "The substrate's conduction edge less the Fermi level.", "hole_barrier_eV": "The Fermi level less the substrate's valence edge.", "work_of_separation_J_per_m2": "The energy to part the interface into two relaxed slabs, with the film still strained.", "shortest_distance_across_A": "The shortest distance between an atom of the substrate and one of the film.", "interface_dipole_eV": "How far joining raises the film's levels against the substrate's, from where a common vacuum level puts them."}, "search": ["the learned potential PET-MAD, with D3's dispersion, relaxed 32 placings, and has a work of separation of 0.81 J/m² for this one", "KErS₂ ends, before relaxing and in one cell of its face, in KErS, S at 0.4 Å, KErS at 3.0 Å", "NbAs ends, before relaxing and in one cell of its face, in As, NbAs at 0.7 Å, Nb at 1.3 Å, As at 2.6 Å", "the potential has no spin, and was given Y in place of Er"], "other_endings": [], "bonding": "shortest distance across 2.61 Å (Nb–S, the film's atom first); contacts within 1.17 times their covalent radii and 0.7 Å of both atoms' shortest: Nb–S 2.9 per nm² at 2.61–3.06 Å, As–Er 4.4 per nm² at 2.81–3.31 Å, As–K 2.9 per nm² at 3.03–3.18 Å", "structure": {"cell_A": [[7.959, 8.597, 0.0], [-7.959, 8.597, 0.0], [0.0, 0.0, 44.8]], "symbols": "S K Er S S K Er S S K Er S S K Er S S K Er S S K Er S S K Er S S K Er S S K Er S S K Er S S K Er S S K Er S S K Er S S K Er S S K Er S S K Er S S K Er S S K Er S S K Er S S K Er S S K Er S S K Er S S K Er S S K Er S S K Er S S K Er S S K Er S S K Er S Nb Nb As As Nb Nb As As Nb Nb As As Nb Nb As As Nb Nb As As Nb Nb As As Nb Nb As As Nb Nb As As Nb Nb As As Nb Nb As As Nb Nb As As Nb Nb As As Nb Nb As As Nb Nb As As Nb Nb As As Nb Nb As As Nb Nb As As Nb Nb As As Nb Nb As As Nb Nb As As Nb Nb As As Nb Nb As As Nb Nb As As Nb Nb As As Nb Nb As As", "substrate_atoms": 112, "positions_from_the_learned_potential_A": [[5.97, 8.5, 6.6], [3.99, 6.03, 6.61], [-3.98, 10.24, 7.0], [-1.99, 12.16, 6.96], [-3.98, 10.36, 9.65], [5.97, 7.91, 9.72], [-1.99, 12.28, 9.71], [3.98, 5.53, 9.89], [-1.99, 12.27, 12.5], [-3.98, 9.83, 12.68], [3.98, 5.53, 12.68], [5.97, 7.38, 12.87], [3.98, 5.51, 15.41], [-1.99, 11.67, 15.6], [5.97, 7.37, 15.6], [-3.98, 9.22, 15.78], [5.97, 7.36, 18.32], [3.98, 4.91, 18.51], [-3.98, 9.21, 18.51], [-1.99, 11.07, 18.69], [-3.97, 9.21, 21.24], [6.01, 6.71, 21.35], [-1.96, 11.11, 21.46], [3.94, 4.37, 21.66], [-1.94, 11.04, 24.12], [-3.94, 8.7, 24.22], [-3.88, 12.87, 24.44], [-1.98, 14.74, 24.26], [1.99, 8.5, 6.6], [0.01, 6.03, 6.61], [0.0, 1.64, 7.0], [1.99, 3.56, 6.96], [0.0, 1.76, 9.65], [1.99, 7.91, 9.72], [1.99, 3.68, 9.71], [-0.0, 5.53, 9.89], [1.99, 3.67, 12.5], [0.0, 1.23, 12.68], [0.0, 5.53, 12.68], [1.99, 7.38, 12.87], [0.0, 5.51, 15.41], [1.99, 3.07, 15.6], [1.99, 7.37, 15.6], [0.0, 0.63, 15.78], [1.99, 7.36, 18.32], [0.0, 4.91, 18.51], [0.0, 0.61, 18.51], [1.99, 2.47, 18.69], [-0.01, 0.58, 21.27], [1.96, 6.76, 21.45], [1.98, 2.48, 21.48], [0.0, 4.37, 21.67], [1.93, 2.46, 24.2], [7.89, 8.58, 24.46], [-0.13, 4.27, 24.46], [1.86, 5.97, 25.41], [-5.97, 8.5, 6.6], [0.01, 14.63, 6.61], [0.0, 10.24, 7.0], [1.99, 12.16, 6.96], [0.0, 10.36, 9.65], [-5.97, 7.91, 9.72], [1.99, 12.28, 9.71], [-0.0, 14.13, 9.89], [1.99, 12.27, 12.5], [0.0, 9.83, 12.68], [0.0, 14.12, 12.68], [-5.97, 7.38, 12.87], [0.0, 14.11, 15.41], [1.99, 11.67, 15.6], [-5.97, 7.37, 15.6], [0.0, 9.22, 15.78], [-5.97, 7.36, 18.32], [0.0, 13.51, 18.51], [0.0, 9.21, 18.51], [1.99, 11.07, 18.69], [0.01, 9.18, 21.31], [-5.99, 6.79, 21.55], [1.97, 11.04, 21.49], [0.08, 12.93, 21.76], [2.02, 11.08, 24.54], [-0.03, 8.68, 24.55], [-0.05, 12.93, 24.68], [2.0, 14.78, 24.82], [-1.99, 8.5, 6.6], [-3.97, 6.03, 6.61], [3.98, 10.24, 7.0], [-1.99, 3.56, 6.96], [3.98, 10.36, 9.65], [-1.99, 7.91, 9.72], [-1.99, 3.68, 9.71], [-3.98, 5.53, 9.89], [-1.99, 3.67, 12.5], [3.98, 9.83, 12.68], [-3.98, 5.53, 12.68], [-1.99, 7.38, 12.87], [-3.98, 5.51, 15.41], [-1.99, 3.07, 15.6], [-1.99, 7.37, 15.6], [3.98, 9.22, 15.78], [-1.99, 7.36, 18.32], [-3.98, 4.91, 18.51], [3.98, 9.21, 18.51], [-1.99, 2.47, 18.69], [3.97, 9.17, 21.25], [-1.99, 6.77, 21.42], [-1.98, 2.46, 21.45], [3.94, 12.93, 21.55], [-2.05, 2.42, 24.15], [3.98, 8.47, 24.17], [-3.95, 4.4, 24.25], [-1.98, 6.19, 24.45], [-3.47, 11.13, 37.9], [0.9, 9.41, 37.64], [-1.54, 9.41, 38.2], [-5.24, 9.41, 37.27], [-1.33, 11.13, 36.04], [-4.68, 11.13, 35.29], [0.58, 9.41, 35.19], [-2.77, 9.41, 34.63], [1.05, 11.13, 33.31], [-2.37, 11.13, 32.67], [-5.01, 11.13, 32.66], [-0.47, 9.41, 32.03], [-4.6, 9.41, 30.73], [-0.05, 11.13, 30.03], [-2.68, 11.11, 30.12], [1.85, 2.58, 29.51], [-2.24, 9.41, 28.19], [-5.65, 9.47, 27.69], [-0.38, 11.1, 27.38], [-3.85, 11.18, 26.93], [4.49, 5.97, 37.9], [0.9, 12.85, 37.64], [-1.54, 12.85, 38.2], [2.72, 4.25, 37.27], [-1.33, 14.57, 36.04], [3.28, 5.97, 35.29], [0.58, 12.85, 35.19], [-2.77, 12.85, 34.63], [1.05, 14.57, 33.31], [-2.37, 14.57, 32.67], [2.94, 5.97, 32.66], [-0.47, 12.85, 32.03], [3.39, 4.27, 30.75], [-0.05, 14.55, 30.05], [5.29, 5.99, 30.11], [1.85, 5.97, 29.52], [-2.21, 12.82, 28.22], [2.32, 4.37, 27.56], [-0.39, 14.58, 27.44], [4.31, 5.97, 27.1], [4.49, 9.41, 37.9], [-7.06, 7.69, 37.64], [6.41, 7.69, 38.2], [2.72, 7.69, 37.27], [6.63, 9.41, 36.04], [3.28, 9.41, 35.29], [0.58, 16.29, 35.19], [5.19, 7.69, 34.63], [-6.91, 9.41, 33.31], [5.59, 9.41, 32.67], [2.94, 9.41, 32.66], [-0.47, 16.29, 32.03], [3.38, 7.71, 30.74], [-0.04, 0.82, 30.08], [5.28, 9.44, 30.13], [1.86, 9.42, 29.4], [5.75, 7.75, 28.22], [2.32, 7.56, 27.55], [-0.3, 0.84, 27.49], [4.09, 9.36, 27.03], [-3.47, 4.25, 37.9], [0.9, 2.53, 37.64], [-1.54, 2.53, 38.2], [2.72, 11.13, 37.27], [-1.33, 4.25, 36.04], [3.28, 12.85, 35.29], [0.58, 2.53, 35.19], [5.19, 11.13, 34.63], [1.05, 4.25, 33.31], [-2.37, 4.25, 32.67], [2.94, 12.85, 32.66], [-0.47, 2.53, 32.03], [3.35, 11.14, 30.72], [-0.06, 4.26, 30.06], [-2.69, 4.25, 30.09], [1.85, 12.83, 29.36], [-2.25, 2.5, 28.17], [2.25, 11.1, 27.39], [-0.36, 4.19, 27.47], [-3.84, 4.22, 27.04], [-3.47, 7.69, 37.9], [0.9, 5.97, 37.64], [-1.54, 5.97, 38.2], [-5.24, 5.97, 37.27], [-1.33, 7.69, 36.04], [-4.68, 7.69, 35.29], [0.58, 5.97, 35.19], [-2.77, 5.97, 34.63], [1.05, 7.69, 33.31], [-2.37, 7.69, 32.67], [-5.01, 7.69, 32.66], [-0.47, 5.97, 32.03], [-4.6, 5.96, 30.73], [-0.05, 7.7, 30.07], [-2.68, 7.67, 30.1], [-6.11, 7.66, 29.45], [-2.23, 5.98, 28.13], [2.26, 14.59, 27.41], [-0.35, 7.71, 27.52], [-3.86, 7.75, 27.11]], "relaxed_positions_A": [[5.97, 8.5, 6.6], [3.99, 6.03, 6.61], [-3.98, 10.24, 7.0], [-1.99, 12.16, 6.96], [-3.98, 10.36, 9.65], [5.97, 7.91, 9.72], [-1.99, 12.28, 9.71], [3.98, 5.53, 9.89], [-1.99, 12.27, 12.5], [-3.98, 9.83, 12.68], [3.98, 5.53, 12.68], [5.97, 7.38, 12.87], [3.98, 5.51, 15.41], [-1.99, 11.67, 15.6], [5.97, 7.37, 15.6], [-3.98, 9.22, 15.78], [5.97, 7.36, 18.32], [3.98, 4.91, 18.51], [-3.98, 9.21, 18.51], [-1.99, 11.07, 18.69], [-3.98, 9.23, 21.2], [6.01, 6.72, 21.34], [-1.97, 11.1, 21.43], [3.94, 4.34, 21.65], [-1.95, 11.02, 24.08], [-3.95, 8.66, 24.15], [-3.89, 12.83, 24.38], [-1.98, 14.67, 24.27], [1.99, 8.5, 6.6], [0.01, 6.03, 6.61], [0.0, 1.64, 7.0], [1.99, 3.56, 6.96], [0.0, 1.76, 9.65], [1.99, 7.91, 9.72], [1.99, 3.68, 9.71], [-0.0, 5.53, 9.89], [1.99, 3.67, 12.5], [0.0, 1.23, 12.68], [0.0, 5.53, 12.68], [1.99, 7.38, 12.87], [0.0, 5.51, 15.41], [1.99, 3.07, 15.6], [1.99, 7.37, 15.6], [0.0, 0.63, 15.78], [1.99, 7.36, 18.32], [0.0, 4.91, 18.51], [0.0, 0.61, 18.51], [1.99, 2.47, 18.69], [-0.01, 0.6, 21.24], [1.97, 6.76, 21.43], [1.98, 2.47, 21.44], [-0.0, 4.35, 21.66], [1.92, 2.46, 24.13], [7.9, 8.55, 24.42], [-0.12, 4.24, 24.38], [1.88, 5.93, 25.34], [-5.97, 8.5, 6.6], [0.01, 14.63, 6.61], [0.0, 10.24, 7.0], [1.99, 12.16, 6.96], [0.0, 10.36, 9.65], [-5.97, 7.91, 9.72], [1.99, 12.28, 9.71], [-0.0, 14.13, 9.89], [1.99, 12.27, 12.5], [0.0, 9.83, 12.68], [0.0, 14.12, 12.68], [-5.97, 7.38, 12.87], [0.0, 14.11, 15.41], [1.99, 11.67, 15.6], [-5.97, 7.37, 15.6], [0.0, 9.22, 15.78], [-5.97, 7.36, 18.32], [0.0, 13.51, 18.51], [0.0, 9.21, 18.51], [1.99, 11.07, 18.69], [0.01, 9.2, 21.27], [-6.0, 6.78, 21.51], [1.97, 11.05, 21.46], [0.06, 12.9, 21.73], [2.03, 11.05, 24.38], [-0.04, 8.66, 24.49], [-0.04, 12.88, 24.57], [2.02, 14.69, 24.77], [-1.99, 8.5, 6.6], [-3.97, 6.03, 6.61], [3.98, 10.24, 7.0], [-1.99, 3.56, 6.96], [3.98, 10.36, 9.65], [-1.99, 7.91, 9.72], [-1.99, 3.68, 9.71], [-3.98, 5.53, 9.89], [-1.99, 3.67, 12.5], [3.98, 9.83, 12.68], [-3.98, 5.53, 12.68], [-1.99, 7.38, 12.87], [-3.98, 5.51, 15.41], [-1.99, 3.07, 15.6], [-1.99, 7.37, 15.6], [3.98, 9.22, 15.78], [-1.99, 7.36, 18.32], [-3.98, 4.91, 18.51], [3.98, 9.21, 18.51], [-1.99, 2.47, 18.69], [3.97, 9.2, 21.21], [-1.99, 6.77, 21.43], [-1.98, 2.45, 21.42], [3.95, 12.91, 21.55], [-2.03, 2.42, 24.1], [4.0, 8.46, 24.11], [-3.93, 4.34, 24.22], [-1.98, 6.13, 24.5], [-3.45, 11.12, 37.88], [0.92, 9.4, 37.62], [-1.53, 9.4, 38.17], [-5.22, 9.4, 37.24], [-1.31, 11.12, 36.02], [-4.66, 11.12, 35.26], [0.6, 9.4, 35.17], [-2.75, 9.4, 34.6], [1.07, 11.12, 33.28], [-2.35, 11.12, 32.65], [-4.99, 11.12, 32.63], [-0.45, 9.4, 32.01], [-4.58, 9.4, 30.69], [-0.04, 11.13, 30.01], [-2.67, 11.11, 30.08], [1.84, 2.57, 29.5], [-2.23, 9.42, 28.15], [-5.64, 9.5, 27.66], [-0.37, 11.11, 27.35], [-3.85, 11.19, 26.92], [4.51, 5.96, 37.88], [0.92, 12.84, 37.62], [-1.53, 12.84, 38.17], [2.74, 4.24, 37.24], [-1.31, 14.56, 36.02], [3.3, 5.96, 35.26], [0.6, 12.84, 35.17], [-2.75, 12.84, 34.6], [1.07, 14.56, 33.28], [-2.35, 14.56, 32.65], [2.96, 5.97, 32.63], [-0.45, 12.84, 32.01], [3.4, 4.25, 30.72], [-0.04, 14.55, 30.03], [5.3, 5.97, 30.09], [1.86, 5.95, 29.49], [-2.18, 12.81, 28.19], [2.3, 4.31, 27.54], [-0.39, 14.55, 27.4], [4.27, 5.93, 27.05], [4.51, 9.4, 37.88], [-7.04, 7.68, 37.62], [6.43, 7.68, 38.17], [2.74, 7.68, 37.24], [6.65, 9.4, 36.02], [3.3, 9.4, 35.26], [0.6, 16.28, 35.17], [5.21, 7.68, 34.6], [-6.89, 9.4, 33.28], [5.61, 9.4, 32.65], [2.96, 9.41, 32.63], [-0.45, 16.28, 32.01], [3.39, 7.69, 30.7], [-0.04, 0.8, 30.06], [5.29, 9.42, 30.08], [1.85, 9.4, 29.4], [5.78, 7.71, 28.18], [2.31, 7.55, 27.53], [-0.3, 0.82, 27.47], [4.08, 9.33, 27.01], [-3.45, 4.24, 37.88], [0.92, 2.52, 37.62], [-1.53, 2.52, 38.17], [2.74, 11.12, 37.24], [-1.31, 4.24, 36.02], [3.3, 12.84, 35.26], [0.6, 2.52, 35.17], [5.21, 11.12, 34.6], [1.07, 4.25, 33.28], [-2.35, 4.25, 32.65], [2.96, 12.84, 32.63], [-0.45, 2.53, 32.01], [3.37, 11.13, 30.68], [-0.07, 4.25, 30.04], [-2.68, 4.26, 30.04], [1.86, 12.84, 29.36], [-2.24, 2.49, 28.13], [2.26, 11.08, 27.43], [-0.36, 4.17, 27.41], [-3.88, 4.22, 27.03], [-3.45, 7.68, 37.88], [0.92, 5.96, 37.62], [-1.53, 5.96, 38.17], [-5.22, 5.96, 37.24], [-1.31, 7.68, 36.02], [-4.66, 7.68, 35.26], [0.6, 5.96, 35.17], [-2.75, 5.96, 34.6], [1.07, 7.68, 33.28], [-2.35, 7.68, 32.65], [-4.99, 7.69, 32.63], [-0.45, 5.96, 32.01], [-4.59, 5.95, 30.69], [-0.04, 7.69, 30.06], [-2.67, 7.66, 30.05], [-6.11, 7.66, 29.42], [-2.2, 5.98, 28.04], [2.24, 14.58, 27.38], [-0.33, 7.73, 27.49], [-3.89, 7.76, 27.08]], "largest_force_eV_per_A": 0.066}, "run_times": ["structure search with the learned potential PET-MAD and D3 (212 atoms): 282 s on 16 vCPUs (Intel Xeon).", "r²SCAN+rVV10 potentials and edges of a bulk crystal in our DFT code (4 atoms): 4 s on 16 vCPUs (AMD EPYC).", "HSE06 band edges of a bulk crystal in our DFT code (4 atoms): 20 s on 16 vCPUs (AMD EPYC).", "r²SCAN+rVV10 relaxation of a slab in our DFT code, 3 runs (100 to 212 atoms): 180 to 883 s each on 16 vCPUs (AMD EPYC, Intel Xeon).", "r²SCAN+rVV10 single point of a slab in our DFT code (212 atoms): 659 s on 60 vCPUs (Intel Xeon).", "r²SCAN+rVV10 single point of a slab in our DFT code, 2 runs (100 to 112 atoms): 217 to 319 s each on 16 vCPUs (AMD EPYC)."]}